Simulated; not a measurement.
{"formula": "Ba3NbF10", "space_group": "Cmcm", "property": "Bader charges", "method": {"name": "r²SCAN, with Bader's analysis of the density", "program": "our DFT code", "known_error": "In our tests on over 100 crystals, our DFT code's and VASP's mean charges of an element differed by 0.01 e in the median, and by about 0.3 e at most, in perchlorates, where our DFT code's match a calculation with all the electrons."}, "notes": ["Sites are numbered by element in the order of the structure's list, and are given only where an element's atoms differ by 0.05 e or more.", "A Bader charge is not an oxidation state: in a salt it's usually smaller, and in an alloy it also counts how the atoms share the space.", "Our own script averages the atoms' charges, and gives any maximum of the density on a bond between two like atoms of a non-metal or metalloid to those atoms.", "The remaining notes are on the crystal's structure and ground state.", "r²SCAN can choose the wrong magnetic order, or give one to a crystal that really has none."], "caution": "The crystal's structure or ground state is in some doubt; see the notes after the results.", "structure": {"cell": {"a": 10.992, "b": 13.168, "c": 6.066}, "sites": [["Ba", "4c", 0, 0.1127, 0.25], ["Ba", "8g", 0.2135, 0.3877, 0.25], ["Nb", "4c", 0, 0.6804, 0.25], ["F", "8e", 0.1387, 0, 0], ["F", "8f", 0, 0.3953, 0.0387], ["F", "8g", 0.1618, 0.5979, 0.25], ["F", "16h", 0.1172, 0.234, 0.5397]], "relaxed_in": "r²SCAN", "starting_structure": "a guess, made by putting other elements into another crystal's structure, and relaxing or resizing it with learned potentials"}, "values": {"mean_charges_e": {"Ba": 1.74, "Nb": 2.71, "F": -0.79}, "charges_of_unlike_sites_e": {"F1": -0.85, "F2": -0.75, "F3": -0.78, "F4": -0.8}, "mean_basin_volumes_Å3": {"Ba": 23.4, "Nb": 10.2, "F": 13.9}}, "ground_state": {"method": "r²SCAN", "program": "our DFT code", "energy_above_hull_meV_per_atom": 0, "magnetic_order": "ferromagnetic", "kind_of_order_is_decided_in_this_method": false}, "notes_on_the_results": {"notes": ["The remaining notes are on the crystal's structure and ground state.", "The magnetic order is undecided, since the lowest states are too close to rank with confidence.", "The gap depends on the order: in r²SCAN and on the same k-points, another state, with opposed spins and no net moment, has a gap that is 0.06 eV wider.", "Without a U, the gap in r²SCAN of a compound with moments on an open d shell can be several times too narrow."]}, "run_times": {"this_property": ["Our DFT code, r²SCAN single point with Bader charges (28 atoms, 90 k-points, spin-polarised): 40 s on 16 vCPUs (AMD EPYC)."]}}